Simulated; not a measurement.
{"series": "Adsorption of the compounds MCl4 on diamond(111), with one H on each top C atom", "what_changes": "the central atom M", "about": "These values are gathered from the members' own records, and the series may have further members that aren't given here. A pair of members is compared in the methods that have both. The methods disagree on it if two put it in opposite orders, each by more than any stated margin, and it's otherwise too close to tell if one is within that margin. Signs are counted likewise. A percentage is null where the mean size is within the margin. Agreement between methods doesn't show that they're right.", "quantities": [{"quantity": "adsorption energy, in eV", "methods_and_checks": ["Plane-wave PAW DFT, with one adsorbate in a periodic slab's cell. A learned potential proposed the poses, r²SCAN+rVV10 relaxed the best, and the other functionals took its lowest structure, which they relaxed again on metals and left as it was elsewhere, so another form may be lower in them. Each value is for the lowest structure found in which the adsorbate stays whole, counted from the clean slab and the free adsorbate, and is negative for binding. A member that reacted in every start, or in effect in its lowest structure, is missing. Reactions weren't searched for and no barrier was calculated, so a member with no remark on a lower product may be only metastable too. Members can also differ in their cell, as each one's coverage shows, and unlike surfaces in their slab's thickness and in how fully they're ended."], "members": [{"member": "SiCl4", "note": "1.1 per nm²; no bond to the surface; its class is unchecked against measurements", "r²SCAN+rVV10": -0.35, "rev-vdW-DF2": -0.3, "RPBE-D3": -0.32, "HSE06-D3": -0.41, "ωB97M-V": -0.42}, {"member": "TiCl4", "note": "1.1 per nm²; no bond to the surface; its class is unchecked against measurements; its own record has a doubt", "r²SCAN+rVV10": -0.42, "rev-vdW-DF2": -0.37, "RPBE-D3": -0.45, "HSE06-D3": -0.47}, {"member": "ZrCl4", "note": "1.1 per nm²; no bond to the surface; its class is unchecked against measurements", "r²SCAN+rVV10": -0.41, "rev-vdW-DF2": -0.35, "RPBE-D3": -0.39, "HSE06-D3": -0.51, "ωB97M-V": -0.49}, {"member": "HfCl4", "note": "1.1 per nm²; no bond to the surface; its class is unchecked against measurements", "r²SCAN+rVV10": -0.4, "rev-vdW-DF2": -0.34, "RPBE-D3": -0.39, "HSE06-D3": -0.51, "ωB97M-V": -0.48}], "agreement": {"margin": 0.05, "all methods": {"on_each_member's_sign": {"agree": 4, "disagree": 0}, "on_each_pair's_order": {"agree": 1, "disagree": 0, "too_close_to_tell": 5}}, "rev-vdW-DF2 against r²SCAN+rVV10": {"on_each_member's_sign": {"agree": 4, "disagree": 0}, "on_each_pair's_order": {"agree": 1, "disagree": 0, "too_close_to_tell": 5}, "mean_difference": 0.055, "mean_absolute_difference_as_percent_of_the_mean_size": 13.9, "mean_absolute_difference_in_changes_between_members_as_percent_of_their_mean_size": null}, "RPBE-D3 against r²SCAN+rVV10": {"on_each_member's_sign": {"agree": 4, "disagree": 0}, "on_each_pair's_order": {"agree": 2, "disagree": 0, "too_close_to_tell": 4}, "mean_difference": 0.0075, "mean_absolute_difference_as_percent_of_the_mean_size": 5.7, "mean_absolute_difference_in_changes_between_members_as_percent_of_their_mean_size": null}, "HSE06-D3 against r²SCAN+rVV10": {"on_each_member's_sign": {"agree": 4, "disagree": 0}, "on_each_pair's_order": {"agree": 2, "disagree": 0, "too_close_to_tell": 4}, "mean_difference": -0.08, "mean_absolute_difference_as_percent_of_the_mean_size": 20.3, "mean_absolute_difference_in_changes_between_members_as_percent_of_their_mean_size": null}, "ωB97M-V against r²SCAN+rVV10": {"on_each_member's_sign": {"agree": 3, "disagree": 0}, "on_each_pair's_order": {"agree": 1, "disagree": 0, "too_close_to_tell": 2}, "mean_difference": -0.0767, "mean_absolute_difference_as_percent_of_the_mean_size": 19.8, "mean_absolute_difference_in_changes_between_members_as_percent_of_their_mean_size": null}}}]}